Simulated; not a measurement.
{"material": "I4₁/amd ZrSiO₄(110) on Cmc2₁ Ge₂ON₂(110)", "family": "junctions of semiconductors and insulators", "design": {"substrate": "Ge2ON2", "film": "ZrSiO4", "fit": 1}, "method": "One abrupt interface between two stoichiometric slabs in vacuum, at 0 K, with the film strained to the substrate. Indices are on the axes of each space group's standard setting. Each crystal was relaxed beforehand in r²SCAN+rVV10 in VASP. The learned potential PET-MAD ranked its faces and endings, and with D3 chose the arrangement, and but for magnetic metals and some other magnets set the film's thinning and inner displacements and each slab's far face, which DFT holds as they are. r²SCAN+rVV10 in our DFT code (PAW, 480 eV, dipole correction) relaxed up to 6 Å on each side of the interface, and the same atoms of each slab alone, for up to three pairs of endings. The values are those of the pair with the highest work of separation less the cost of its two cuts, which is the potential's less what the bare slabs gain in DFT. Band edges are those of the unstrained bulk crystals in HSE06, plus any spin–orbit shift from r²SCAN in VASP, lined up by the atoms' potentials in each slab's middle, and followed to the interface along any field there.", "check_against_measurements": {"summary": "The valence offsets were compared with published measurements on 103 pairs, whatever face was measured, and the conduction offsets on 40, many of them derived from measured gaps. They were 0.91 and 0.93 eV off (root mean square). Half of the valence offsets were within 0.38 eV, but 19 missed by over 1 eV, and the worst by 3.9 eV. Sorted afterwards, those with a face that is said to be made neutral by a partly filled plane, or with a warning of a field, did no better than predicting no change, and those with a gap of over 6 eV were about 1.2 eV off. The work and the dipole are unchecked. About a fifth of the library was added after this comparison: most of its magnets, ordered alloys and semimetals, every crystal of over 24 atoms, and those with Pr, Nd or a noble gas.", "properties": {"valence offset": {"bar": "missed, with a mean error in a change of 0.92 eV, against a bar of 0.35 and 1.76 for predicting no change", "least_change_taken_as_resolved": "0.95 eV"}, "conduction offset": {"bar": "missed, with a mean error in a change of 0.70 eV, against a bar of 0.35 and 1.42 for predicting no change", "least_change_taken_as_resolved": "0.95 eV"}}}, "warnings": ["Nothing tests how far the two crystals would react in time, or whether this interface could be grown. Other faces, endings or oxygen contents can give very different values."], "caution": "Some of these results are doubtful; see the notes after them.", "substrate": {"formula": "Ge2ON2", "space_group": "Cmc2_1", "lattice_lengths_A": [9.301, 5.747, 5.109], "face": "(110)", "cells_in_the_ending": 1, "outer_planes_before_relaxing": "GeN, O at 0.4 Å, GeN at 1.4 Å, GeN at 1.9 Å", "on_the_relaxed_bare_face": "each element's outermost atom lies at a depth of 0.0 Å for N, 0.4 Å for Ge and 0.4 Å for O", "hse06_gap_eV": 4.46, "r2scan_rvv10_gap_without_spin_orbit_coupling_eV": 3.38, "spin_orbit_coupling_included": true, "bare_ionisation_energy_eV": 7.93, "bare_electron_affinity_eV": 3.47}, "film": {"formula": "ZrSiO4", "space_group": "I4_1/amd", "lattice_lengths_A": [6.605, 6.605, 5.99], "face": "(110)", "cells_in_the_ending": 1, "outer_planes_before_relaxing": "O₂, ZrSi at 0.9 Å, O₂ at 1.7 Å, O₂ at 2.3 Å", "on_the_relaxed_bare_face": "each element's outermost atom lies at a depth of 0.0 Å for O, 0.8 Å for Si and 1.1 Å for Zr", "note": "The lattice lengths are the unstrained crystal's, and the bare levels the strained film's.", "hse06_gap_eV": 6.49, "r2scan_rvv10_gap_without_spin_orbit_coupling_eV": 5.27, "spin_orbit_coupling_included": true, "bare_ionisation_energy_eV": 9.38, "bare_electron_affinity_eV": 2.89}, "fit": "2 cells of ZrSiO₄(110) on 2 of Ge₂ON₂(110), with [1-1-1] along [1-10], in 55.9 Å² and 176 atoms; the film is strained by +4.7% and −4.7% in the plane and −0.1% along its normal", "values": {"valence_offset_eV": -1.93, "conduction_offset_eV": 0.1, "work_of_separation_J_per_m2": 1.06, "shortest_distance_across_A": 1.72, "interface_dipole_eV": -0.48, "alignment": "between types I and II, as the two conduction edges are nearly level"}, "standard_errors": {}, "definitions": {"valence_offset_eV": "The film's valence edge less the substrate's.", "conduction_offset_eV": "The film's conduction edge less the substrate's.", "work_of_separation_J_per_m2": "The energy to part the interface into two relaxed slabs, with the film still strained.", "shortest_distance_across_A": "The shortest distance between an atom of the substrate and one of the film.", "interface_dipole_eV": "How far joining raises the film's levels against the substrate's, from where a common vacuum level puts them."}, "search": ["the learned potential PET-MAD, with D3's dispersion, relaxed 32 placings, and has a work of separation of 1.04 J/m² for this one", "Ge₂ON₂ ends, before relaxing and in one cell of its face, in GeN, O at 0.4 Å, GeN at 1.4 Å, GeN at 1.9 Å", "ZrSiO₄ ends, before relaxing and in one cell of its face, in O₂, ZrSi at 0.9 Å, O₂ at 1.7 Å, O₂ at 2.3 Å"], "other_endings": [], "bonding": "shortest distance across 1.72 Å (Si–N, the film's atom first); contacts within 1.17 times their covalent radii and 0.7 Å of both atoms' shortest: Si–N 1.8 per nm² at 1.72 Å, O–Ge 3.6 per nm² at 1.73–1.90 Å", "structure": {"cell_A": [[0.0, 5.467, 0.0], [-10.218, 0.0, 0.0], [0.0, 0.0, 51.2]], "symbols": "N Ge O N Ge Ge N O Ge N N Ge O N Ge Ge N O Ge N N Ge O N Ge Ge N O Ge N N Ge O N Ge Ge N O Ge N N Ge O N Ge Ge N O Ge N N Ge O N Ge Ge N O Ge N N Ge O N Ge Ge N O Ge N N Ge O N Ge Ge N O Ge N O O Zr Si O O O O Zr Si O O O O Zr Si O O O O Zr Si O O O O Zr Si O O O O Zr Si O O O O Zr Si O O O O Zr Si O O O O Zr Si O O O O Zr Si O O O O Zr Si O O O O Zr Si O O O O Zr Si O O O O Zr Si O O O O Zr Si O O O O Zr Si O O", "substrate_atoms": 80, "positions_from_the_learned_potential_A": [[-4.37, 2.43, 6.73], [-2.75, 2.77, 7.15], [-2.03, 4.34, 7.16], [-1.76, 1.56, 8.0], [-5.06, 1.74, 8.23], [-2.54, 5.45, 8.48], [-4.33, 0.11, 8.73], [-4.73, 2.78, 9.65], [-5.09, 4.46, 9.98], [-1.78, 4.81, 10.0], [-4.33, 4.81, 11.61], [-2.54, 5.13, 11.64], [-2.09, 1.32, 12.04], [-1.78, 4.02, 12.88], [-5.09, 4.19, 13.16], [-2.54, 2.42, 13.34], [-4.33, 2.59, 13.62], [-4.65, 5.3, 14.46], [-5.09, 1.48, 14.86], [-1.78, 1.81, 14.89], [-4.33, 1.79, 16.5], [-2.54, 2.11, 16.53], [-2.09, 3.77, 16.93], [-1.78, 1.0, 17.77], [-5.09, 1.17, 18.05], [-2.54, 4.87, 18.23], [-4.33, 5.04, 18.51], [-4.65, 2.27, 19.35], [-5.09, 3.93, 19.75], [-1.77, 4.27, 19.78], [-4.32, 4.22, 21.37], [-2.53, 4.5, 21.43], [-2.01, 0.61, 22.01], [-1.76, 3.33, 22.58], [-5.08, 3.5, 22.87], [-2.54, 1.8, 23.19], [-4.33, 1.89, 23.27], [-4.47, 4.59, 24.11], [-5.16, 0.71, 24.4], [-1.81, 1.44, 24.85], [-9.48, 2.43, 6.73], [-7.86, 2.77, 7.15], [-7.14, 4.34, 7.16], [-6.87, 1.56, 8.0], [-10.17, 1.74, 8.23], [-7.64, 5.45, 8.48], [-9.44, 0.11, 8.73], [-9.84, 2.78, 9.65], [-10.2, 4.46, 9.98], [-6.89, 4.81, 10.0], [-9.44, 4.81, 11.61], [-7.65, 5.13, 11.64], [-7.2, 1.32, 12.04], [-6.89, 4.02, 12.88], [-10.2, 4.19, 13.16], [-7.65, 2.42, 13.34], [-9.44, 2.59, 13.62], [-9.76, 5.3, 14.46], [-10.2, 1.48, 14.86], [-6.89, 1.81, 14.89], [-9.44, 1.79, 16.5], [-7.65, 2.11, 16.53], [-7.2, 3.77, 16.93], [-6.89, 1.0, 17.77], [-10.2, 1.17, 18.05], [-7.65, 4.87, 18.23], [-9.44, 5.04, 18.51], [-9.76, 2.27, 19.35], [-10.2, 3.93, 19.75], [-6.88, 4.28, 19.79], [-9.43, 4.24, 21.38], [-7.63, 4.56, 21.45], [-7.27, 0.75, 21.89], [-6.87, 3.42, 22.67], [-10.21, 3.64, 22.9], [-7.59, 1.82, 23.29], [-9.4, 2.09, 23.42], [-10.07, 4.81, 24.18], [-0.04, 1.04, 24.58], [-6.8, 1.19, 24.8], [-1.0, 3.49, 44.47], [-3.86, 3.64, 44.47], [-4.98, 4.93, 43.37], [-2.43, 3.57, 43.69], [-2.11, 2.26, 42.73], [-2.74, 4.88, 42.73], [-0.31, 0.73, 42.0], [-4.54, 0.94, 42.0], [-2.42, 0.83, 41.21], [-4.98, 2.2, 41.1], [-1.24, 4.7, 40.28], [-3.61, 2.44, 40.28], [-3.61, 5.17, 39.73], [-1.24, 1.96, 39.73], [-2.43, 3.57, 38.82], [-4.98, 4.93, 38.89], [-4.53, 3.68, 37.99], [-0.32, 3.45, 37.99], [-2.88, 2.08, 37.36], [-1.97, 5.05, 37.36], [-4.98, 2.2, 36.53], [-2.43, 0.83, 36.46], [-3.8, 0.6, 35.62], [-1.06, 1.06, 35.62], [-1.06, 3.8, 35.07], [-3.79, 3.33, 35.07], [-10.09, 2.2, 34.16], [-2.43, 3.57, 34.23], [-1.97, 2.32, 33.32], [-2.88, 4.82, 33.33], [-0.32, 0.72, 32.7], [-4.53, 0.95, 32.7], [-2.42, 0.83, 31.87], [-4.98, 2.2, 31.8], [-1.23, 4.69, 30.92], [-3.62, 2.43, 30.92], [-3.53, 5.19, 30.31], [-1.31, 1.96, 30.38], [-2.45, 3.5, 29.44], [-4.96, 4.96, 29.58], [-4.49, 3.67, 28.71], [-0.47, 3.43, 28.65], [-2.85, 2.24, 27.56], [-1.84, 5.28, 27.15], [-9.95, 4.97, 27.28], [-2.53, 1.08, 26.39], [-4.17, 0.93, 26.0], [-9.67, 1.07, 26.2], [-6.11, 0.76, 44.47], [-8.96, 0.9, 44.47], [-10.09, 2.2, 43.37], [-7.53, 0.83, 43.69], [-7.22, 4.99, 42.73], [-7.85, 2.15, 42.73], [-5.42, 3.46, 42.0], [-9.64, 3.67, 42.0], [-7.53, 3.57, 41.21], [-10.09, 4.93, 41.1], [-6.35, 1.96, 40.28], [-8.72, 5.17, 40.28], [-8.72, 2.43, 39.73], [-6.35, 4.7, 39.73], [-7.54, 0.83, 38.82], [-10.09, 2.2, 38.89], [-9.63, 0.95, 37.99], [-5.43, 0.72, 37.99], [-7.98, 4.82, 37.36], [-7.08, 2.31, 37.36], [-10.09, 4.93, 36.53], [-7.53, 3.56, 36.46], [-8.9, 3.33, 35.62], [-6.17, 3.79, 35.62], [-6.17, 1.06, 35.07], [-8.9, 0.6, 35.07], [-4.98, 4.93, 34.16], [-7.53, 0.83, 34.23], [-7.08, 5.05, 33.32], [-7.99, 2.08, 33.33], [-5.43, 3.45, 32.7], [-9.64, 3.68, 32.7], [-7.53, 3.57, 31.87], [-10.09, 4.93, 31.8], [-6.35, 1.97, 30.95], [-8.69, 5.2, 31.01], [-8.75, 2.52, 30.38], [-6.3, 4.72, 30.44], [-7.55, 0.85, 29.53], [-10.12, 2.22, 29.58], [-9.67, 0.88, 28.84], [-5.41, 0.74, 28.68], [-7.85, 4.85, 28.11], [-7.17, 2.3, 28.01], [-5.1, 2.27, 27.31], [-7.5, 3.62, 27.08], [-8.86, 3.61, 26.27], [-6.05, 3.75, 26.38]], "relaxed_positions_A": [[-4.37, 2.43, 6.73], [-2.75, 2.77, 7.15], [-2.03, 4.34, 7.16], [-1.76, 1.56, 8.0], [-5.06, 1.74, 8.23], [-2.54, 5.45, 8.48], [-4.33, 0.11, 8.73], [-4.73, 2.78, 9.65], [-5.09, 4.46, 9.98], [-1.78, 4.81, 10.0], [-4.33, 4.81, 11.61], [-2.54, 5.13, 11.64], [-2.09, 1.32, 12.04], [-1.78, 4.02, 12.88], [-5.09, 4.19, 13.16], [-2.54, 2.42, 13.34], [-4.33, 2.59, 13.62], [-4.65, 5.3, 14.46], [-5.09, 1.48, 14.86], [-1.78, 1.81, 14.89], [-4.33, 1.79, 16.5], [-2.54, 2.11, 16.53], [-2.09, 3.77, 16.93], [-1.78, 1.0, 17.77], [-5.09, 1.17, 18.05], [-2.54, 4.87, 18.23], [-4.33, 5.04, 18.51], [-4.65, 2.27, 19.35], [-5.09, 3.93, 19.75], [-1.77, 4.27, 19.78], [-4.32, 4.2, 21.37], [-2.53, 4.48, 21.44], [-1.97, 0.56, 22.05], [-1.76, 3.3, 22.59], [-5.08, 3.46, 22.86], [-2.54, 1.78, 23.18], [-4.33, 1.85, 23.26], [-4.46, 4.54, 24.12], [-5.16, 0.65, 24.38], [-1.82, 1.42, 24.86], [-9.48, 2.43, 6.73], [-7.86, 2.77, 7.15], [-7.14, 4.34, 7.16], [-6.87, 1.56, 8.0], [-10.17, 1.74, 8.23], [-7.64, 5.45, 8.48], [-9.44, 0.11, 8.73], [-9.84, 2.78, 9.65], [-10.2, 4.46, 9.98], [-6.89, 4.81, 10.0], [-9.44, 4.81, 11.61], [-7.65, 5.13, 11.64], [-7.2, 1.32, 12.04], [-6.89, 4.02, 12.88], [-10.2, 4.19, 13.16], [-7.65, 2.42, 13.34], [-9.44, 2.59, 13.62], [-9.76, 5.3, 14.46], [-10.2, 1.48, 14.86], [-6.89, 1.81, 14.89], [-9.44, 1.79, 16.5], [-7.65, 2.11, 16.53], [-7.2, 3.77, 16.93], [-6.89, 1.0, 17.77], [-10.2, 1.17, 18.05], [-7.65, 4.87, 18.23], [-9.44, 5.04, 18.51], [-9.76, 2.27, 19.35], [-10.2, 3.93, 19.75], [-6.88, 4.28, 19.8], [-9.43, 4.24, 21.39], [-7.63, 4.54, 21.46], [-7.23, 0.71, 21.96], [-6.87, 3.4, 22.69], [-10.21, 3.62, 22.91], [-7.58, 1.81, 23.33], [-9.4, 2.08, 23.44], [-10.08, 4.78, 24.21], [-0.05, 1.02, 24.58], [-6.77, 1.2, 24.84], [-1.03, 3.45, 44.42], [-3.89, 3.6, 44.42], [-5.02, 4.89, 43.32], [-2.46, 3.53, 43.63], [-2.14, 2.22, 42.67], [-2.77, 4.84, 42.68], [-0.35, 0.69, 41.94], [-4.57, 0.89, 41.94], [-2.46, 0.79, 41.16], [-5.01, 2.16, 41.04], [-1.28, 4.65, 40.22], [-3.64, 2.4, 40.22], [-3.65, 5.12, 39.68], [-1.27, 1.92, 39.68], [-2.46, 3.53, 38.77], [-5.01, 4.89, 38.84], [-4.56, 3.64, 37.93], [-0.36, 3.41, 37.94], [-2.91, 2.04, 37.31], [-2.01, 5.01, 37.31], [-5.01, 2.16, 36.48], [-2.46, 0.79, 36.41], [-3.83, 0.56, 35.57], [-1.09, 1.02, 35.57], [-1.09, 3.75, 35.01], [-3.83, 3.29, 35.01], [-10.12, 2.16, 34.1], [-2.46, 3.52, 34.17], [-2.0, 2.27, 33.27], [-2.91, 4.78, 33.27], [-0.36, 0.68, 32.64], [-4.56, 0.91, 32.65], [-2.46, 0.79, 31.81], [-5.01, 2.16, 31.74], [-1.27, 4.66, 30.88], [-3.65, 2.39, 30.88], [-3.56, 5.15, 30.26], [-1.34, 1.93, 30.35], [-2.49, 3.45, 29.37], [-5.0, 4.91, 29.53], [-4.53, 3.62, 28.67], [-0.5, 3.38, 28.61], [-2.88, 2.21, 27.54], [-1.88, 5.24, 27.15], [-9.99, 4.92, 27.23], [-2.55, 1.04, 26.38], [-4.18, 0.87, 25.99], [-9.68, 1.04, 26.21], [-6.14, 0.72, 44.42], [-9.0, 0.86, 44.42], [-10.12, 2.16, 43.32], [-7.57, 0.79, 43.63], [-7.25, 4.95, 42.67], [-7.88, 2.1, 42.68], [-5.45, 3.42, 41.94], [-9.68, 3.63, 41.94], [-7.57, 3.53, 41.16], [-10.12, 4.89, 41.04], [-6.38, 1.92, 40.22], [-8.75, 5.13, 40.22], [-8.76, 2.39, 39.68], [-6.38, 4.66, 39.68], [-7.57, 0.79, 38.77], [-10.12, 2.16, 38.84], [-9.67, 0.91, 37.93], [-5.47, 0.68, 37.94], [-8.02, 4.78, 37.31], [-7.12, 2.27, 37.31], [-10.12, 4.89, 36.48], [-7.57, 3.52, 36.41], [-8.94, 3.29, 35.57], [-6.2, 3.75, 35.57], [-6.2, 1.02, 35.01], [-8.94, 0.56, 35.01], [-5.01, 4.89, 34.1], [-7.57, 0.79, 34.17], [-7.11, 5.01, 33.27], [-8.02, 2.04, 33.27], [-5.46, 3.41, 32.64], [-9.67, 3.64, 32.65], [-7.57, 3.52, 31.81], [-10.12, 4.89, 31.74], [-6.39, 1.93, 30.91], [-8.72, 5.16, 30.98], [-8.79, 2.48, 30.34], [-6.33, 4.68, 30.4], [-7.59, 0.81, 29.47], [-10.16, 2.17, 29.54], [-9.7, 0.82, 28.82], [-5.46, 0.7, 28.64], [-7.91, 4.79, 28.1], [-7.21, 2.25, 27.96], [-5.15, 2.22, 27.24], [-7.54, 3.58, 27.05], [-8.9, 3.56, 26.24], [-6.08, 3.75, 26.38]], "largest_force_eV_per_A": 0.05}, "notes_on_the_results": {"warnings": ["The joined cell has rearranged, moving an atom of O in ZrSiO₄ by 1.6 Å, and another search could end elsewhere.", "The crystals have begun to react or mix, and the values include that. These atoms have lost at least half of their shortest bonds to their own crystal, and are bonded to the other: 1 O of ZrSiO₄ (from Si to Ge)."]}, "run_times": ["structure search with the learned potential PET-MAD and D3 (176 atoms): 395 s on 16 vCPUs (Intel Xeon).", "r²SCAN+rVV10 potentials and edges of a bulk crystal in our DFT code, 2 runs (10 to 12 atoms): 5 s each on 16 vCPUs (AMD EPYC).", "HSE06 band edges of a bulk crystal in our DFT code, 2 runs (10 to 12 atoms): 9 to 33 s each on 16 vCPUs (AMD EPYC).", "r²SCAN+rVV10 relaxation of a slab in our DFT code, 3 runs (80 to 176 atoms): 47 to 728 s each on 16 vCPUs (AMD EPYC).", "r²SCAN+rVV10 single point of a slab in our DFT code, 3 runs (80 to 176 atoms): 44 to 98 s each on 16 vCPUs (AMD EPYC, Intel Xeon)."]}